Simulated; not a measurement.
{"formula": "SrReO3", "space_group": "C2/m", "property": "magnetic ground state among collinear orders", "method": {"name": "r²SCAN", "program": "dft", "known_error": "On insulators without a U in our tests, it told rightly whether a magnet has a net moment or is an antiferromagnet in 124 of 135, missed measured ordered moments by 0.4 μB on average, and gave an order to 9 of 22 that really have none. Its competing phases and elements may have used any of our builds. Put on one zero, their energies agreed within 0.13 meV per atom in nine of ten, but about one magnetic run in fifty ended in another state."}, "notes": ["The values leave out spin–orbit coupling."], "structure": {"cell": {"a": 12.711, "b": 5.758, "c": 4.3, "beta": 103.45}, "sites": [["Sr", "4i", 0.1593, 0, 0.2036], ["Re", "4i", 0.4338, 0, 0.2721], ["O", "4g", 0, 0.2854, 0], ["O", "8j", 0.1585, 0.2625, 0.688]], "relaxed_in": "r²SCAN", "starting_structure": "a guess, made by putting other elements into another crystal's structure, and relaxing or resizing it with learned potentials"}, "values": {"magnetic_order": "none", "kind_of_order_is_decided_in_this_method": true, "net_moment_μB_per_formula_unit": 0.0}, "ground_state": {"method": "r²SCAN", "program": "dft", "energy_above_hull_meV_per_atom": 0}, "notes_on_the_results": {"notes": ["No lower state came from starting with parallel or opposed spins.", "At its size, the gap in r²SCAN is typically 20 to 40% too narrow, by our tests, and can be under half the real one."]}}